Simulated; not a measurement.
{"formula": "Cs4As2O7", "space_group": "C2", "property": "band gap", "method": {"name": "HSE06, without phonons or spin–orbit coupling, but for the values that name the coupling", "program": "dft", "known_error": "In our tests on crystals other than halides to which it gave 4 to 6 eV, HSE06 missed 14 measured band gaps by 0.4 eV on average, nearly always too narrow, and 28 edges of absorption by as much, either way."}, "values": {"band_gap_eV": 5.49, "gap_type": "direct", "valence_top_at": "Γ", "conduction_bottom_at": "Γ", "least_direct_gap_eV": 5.49, "band_gap_with_spin_orbit_eV": 5.49}, "structure": {"cell": {"a": 10.954, "b": 6.898, "c": 7.782, "beta": 104.93}, "sites": [["Cs", "2a", 0, 0, 0], ["Cs", "2b", 0, 0.9925, 0.5], ["Cs", "4c", 0.1751, 0.4811, 0.7048], ["As", "4c", 0.1258, 0.4958, 0.1943], ["O", "2a", 0, 0.4411, 0], ["O", "4c", 0.081, 0.6921, 0.2893], ["O", "4c", 0.1239, 0.2951, 0.3152], ["O", "4c", 0.2419, 0.0291, 0.8702]], "relaxed_in": "r²SCAN", "starting_structure": "a guess, made by putting other elements into another crystal's structure, and relaxing or resizing it with learned potentials"}, "ground_state": {"method": "r²SCAN", "program": "dft", "energy_above_hull_meV_per_atom": 0, "band_gap_eV": 4.39, "magnetic_order": "none"}, "notes_on_the_results": {"notes": ["Spin–orbit coupling doesn't change the gap in r²SCAN on this structure, and so is taken not to change HSE06's."]}, "run_times": {"this_property": ["HSE06 single point with band energies (13 atoms, 18 k-points, bands at 5 k-points): 27 s on 16 vCPUs (Intel Xeon).", "r²SCAN+SOC single point with band energies (13 atoms, 36 k-points, with a search for the band edges over many further k-points): 91 s on 16 vCPUs (Intel Xeon).", "Together these used 31 vCPU-minutes.", "Of these, the runs added for a study of the band edges with spin–orbit coupling (methods run: r²SCAN+SOC) used 24 vCPU-minutes.", "A calculation may also rest on runs that weren't added for it."]}}